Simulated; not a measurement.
{"formula": "V3NiP4", "space_group": "Pm", "property": "Bader charges", "method": {"name": "r²SCAN, with Bader's analysis of the density", "program": "our DFT code", "known_error": "In our tests on over 100 crystals, our DFT code's and VASP's mean charges of an element differed by 0.01 e in the median, and by about 0.3 e at most, in perchlorates, where our DFT code's match a calculation with all the electrons."}, "notes": ["Sites are numbered by element in the order of the structure's list, and are given only where an element's atoms differ by 0.05 e or more.", "A Bader charge is not an oxidation state: in a salt it's usually smaller, and in an alloy it also counts how the atoms share the space.", "Our own script averages the atoms' charges, and gives any maximum of the density on a bond between two like atoms of a non-metal or metalloid to those atoms.", "Electrons between the atoms, as in an electride, count as an atom's unless the density has a maximum there.", "The remaining notes are on the crystal's structure and ground state.", "r²SCAN can give a metal moments that are too large, or that the real one lacks, and can choose the wrong order."], "structure": {"cell": {"a": 5.363, "b": 3.239, "c": 6.098, "beta": 90.35}, "sites": [["V", "1a", 0, 0, 0], ["V", "1a", 0.4953, 0, 0.0854], ["V", "1b", 0.5055, 0.5, 0.4831], ["Ni", "1b", 0.0008, 0.5, 0.5884], ["P", "1a", 0.2913, 0, 0.7057], ["P", "1a", 0.8116, 0, 0.3611], ["P", "1b", 0.1948, 0.5, 0.2212], ["P", "1b", 0.6947, 0.5, 0.8546]], "relaxed_in": "r²SCAN", "starting_structure": "a guess, made by putting other elements into another crystal's structure, and relaxing or resizing it with learned potentials"}, "values": {"mean_charges_e": {"V": 1.17, "Ni": 0.2, "P": -0.93}, "charges_of_unlike_sites_e": {"P1": -0.83, "P2": -0.87, "P3": -1.02, "P4": -1.0}, "mean_basin_volumes_Å3": {"V": 9.4, "Ni": 10.5, "P": 16.8}}, "ground_state": {"method": "r²SCAN", "program": "our DFT code", "energy_above_hull_meV_per_atom": 64, "magnetic_order": "ferrimagnetic"}, "run_times": {"this_property": ["Our DFT code, r²SCAN single point with Bader charges (8 atoms, 792 k-points, spin-polarised): 86 s on 16 vCPUs (AMD EPYC)."]}}